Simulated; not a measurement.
{"property": "segregation of a dopant, solute or vacancy to a planar fault", "host": "Mo", "host_structure": "bcc", "fault": "top of the slip by 1/2[1 -1 1] on (1 1 0)", "guest": "Cr on a site of Mo", "series": ["Guests on sites of Mo at the top of the slip by 1/2[1 -1 1] on (1 1 0) in bcc Mo"], "definition": "A segregation energy is that of the cell with the guest at a site, less that with it at the reference, 10.1 Å from the fault's middle. A negative one means that the fault binds the guest. The crystal has slipped by 0.50 of the vector, where its energy is highest, so a negative one lowers the barrier to slip.", "method": "r²SCAN, with plane waves and PAW, in a fixed periodic cell of 120 sites, in which the faults lie 22 Å apart and the guest 8.9 Å from its images. The learned potential PET-MAD, which knows no charge, relaxed 15 starts, with the guest or its neighbours pushed off each site. r²SCAN relaxed every atom, from each ideal site, keeping each start's symmetry, with each atomic plane's centre held sideways. The plane waves faded out smoothly about a cutoff of 480 eV, with Gaussian smearing of 0.2 eV, and energies are taken to zero width. It was relaxed on 4×3×1 k-points, and its energy is on 7×6×2 (generalised). The DFT code's search for lower electronic states ran on each final structure, on the coarser mesh, and included magnetic ones. PBEsol and RPBE repeated the main sites as single points on r²SCAN's structures, at 390 and 390 eV. The structures were scaled by 0.993 for PBEsol and 1.008 for RPBE, which brings the pure host to that functional's own volume. There is no spin–orbit coupling, and no vibration or temperature. Neighbours are listed out to 3.33 Å, or to 1.22 times the nearest one's distance if that is more.", "known_errors": "These segregation energies haven't been checked against measurements. Wider or longer cells, or denser k-meshes, moved the energies of ten substitutional solutes in nonmagnetic elemental metals by 0.005 eV (5%) on average, and at most by 0.02. Larger cells weren't tried in compounds. A search with three times the starts and no symmetry changed one of 13 cases drawn at random, none of them an interstitial, by over 0.01 eV. That was Ni in TiN, by 0.06, which can leave its site in several directions. A metal's expansion is an estimate, corrected by the finer mesh's stress and a guessed stiffness, and can differ by 0.05 Å from its relaxed structure's.", "doubts": ["Some of these results are doubtful; see the notes after them."], "segregation_energy_on_the_site_nearest_the_fault's_middle_eV": {"r2SCAN": -0.184, "PBEsol": -0.001, "RPBE": -0.02}, "agreement": "A method is within 0.01 of zero, so the sign is unsure. They span 0.183, or 268% of their mean size.", "sites": [{"height_ang": -1.21, "segregation_energy_eV": {"r2SCAN": -0.184, "PBEsol": -0.001, "RPBE": -0.02}, "r2SCAN": {"without_the_guest": {"neighbours_ang": "2 Mo at 2.723, 4 Mo at 2.729, 2 Mo at 2.787, 2 Mo at 3.145, 2 Mo at 3.151", "bader_charge_e": -0.01}, "neighbours_ang": "2 Mo at 2.658, 4 Mo at 2.732, 2 Mo at 2.790, 2 Mo at 3.066, 2 Mo at 3.104", "move_off_the_site_ang": 0.08, "bader_charge_e": 0.33, "moment_muB": 2.34, "segregation_on_the_coarser_mesh_eV": -0.197}}, {"height_ang": -3.44, "segregation_energy_eV": {"r2SCAN": -0.008, "PBEsol": -0.006, "RPBE": -0.007}, "r2SCAN": {"without_the_guest": {"neighbours_ang": "4 Mo at 2.723, 4 Mo at 2.729, 4 Mo at 3.146, 2 Mo at 3.151", "bader_charge_e": 0.0}, "neighbours_ang": "2 Mo at 2.684, 2 Mo at 2.691, 4 Mo at 2.706, 4 Mo at 3.119, 2 Mo at 3.133", "move_off_the_site_ang": 0.01, "bader_charge_e": 0.26, "moment_muB": 0.39, "segregation_on_the_coarser_mesh_eV": -0.011}}, {"height_ang": -5.66, "segregation_energy_eV": {"r2SCAN": 0.004}, "r2SCAN": {"without_the_guest": {"neighbours_ang": "2 Mo at 2.723, 6 Mo at 2.729, 2 Mo at 3.146, 4 Mo at 3.152", "bader_charge_e": 0.0}, "neighbours_ang": "2 Mo at 2.695, 5 Mo at 2.704, 1 Mo at 2.707, 2 Mo at 3.121, 4 Mo at 3.130", "move_off_the_site_ang": 0.0, "bader_charge_e": 0.26, "moment_muB": 0.66, "segregation_on_the_coarser_mesh_eV": 0.003}}, {"height_ang": -7.89, "segregation_energy_eV": {"r2SCAN": 0.001}, "r2SCAN": {"without_the_guest": {"neighbours_ang": "8 Mo at 2.729, 6 Mo at 3.151", "bader_charge_e": 0.0}, "neighbours_ang": "3 Mo at 2.703, 5 Mo at 2.708, 4 Mo at 3.127, 2 Mo at 3.130", "move_off_the_site_ang": 0.0, "bader_charge_e": 0.27, "moment_muB": 0.81, "segregation_on_the_coarser_mesh_eV": -0.001}}, {"height_ang": -10.11, "role": "the reference", "stands_at_eV": 0.0, "r2SCAN": {"without_the_guest": {"neighbours_ang": "8 Mo at 2.729, 6 Mo at 3.151", "bader_charge_e": 0.0}, "neighbours_ang": "4 Mo at 2.701, 4 Mo at 2.707, 6 Mo at 3.128", "move_off_the_site_ang": 0.0, "bader_charge_e": 0.26, "moment_muB": 0.68}}], "change_in_the_fault's_energy_for_each_percent_of_those_sites_mJ_per_m2": {"about": "It's an estimate for dilute guests spread at random, with no segregation. One part sums the energies on the 6 atomic planes of Mo nearest the fault, and is uncertain by about 0.7, from the reference alone. The other is from the fault's own stress, as each per cent changes the lattice by −0.076%, taken as alike along all axes.", "r2SCAN": -10.3, "its_parts": {"from_the_sites": -8.6, "from_the_lattice": -1.6}}, "relaxation_volume_at_the_reference_from_the_cell's_pressure_r2SCAN_ang3": -3.6, "clean_fault_r2SCAN": {"energy_mJ_per_m2": 1555, "expansion_along_the_normal_ang": 0.18, "volume_for_each_site_ang3": 15.77}, "perfect_crystal_r2SCAN": {"space_group": "Im-3m (229)", "unstrained_cell_to_which_the_indices_refer": {"a_ang": 3.151, "b_ang": 3.151, "c_ang": 3.151, "alpha": 90.0, "beta": 90.0, "gamma": 90.0}, "bulk_modulus_at_fixed_shape_and_sites_GPa": 272}, "structures_r2SCAN": {"about": "The atoms are those nearest the guest, in Å from it, with z along the fault's normal.", "cell_ang": [[7.277, -5.145, 0.0], [1.819, 10.291, 0.0], [0.455, -1.286, 22.457]], "at_a_height_of_-1.21_ang": ["Cr 0.000 0.000 0.000", "Mo 0.909 1.292 -2.137", "Mo -0.912 -1.291 -2.137", "Mo -0.917 2.570 0.103", "Mo 2.730 -0.002 0.091", "Mo 0.914 -2.573 0.101", "Mo -2.733 0.000 0.091", "Mo 1.348 -0.020 2.441", "Mo -1.354 0.023 2.441", "Mo 1.805 -1.277 -2.123", "Mo -1.808 1.277 -2.123", "Mo 1.790 2.534 0.087", "Mo -1.794 -2.531 0.088", "Mo -0.466 -2.593 2.529", "Mo 0.462 2.595 2.529", "Mo 2.272 -2.559 2.509", "Mo -2.274 2.560 2.511", "Mo -0.001 0.000 -4.356", "Mo 0.000 -3.857 -2.129", "Mo 3.636 1.285 -2.131", "Mo -0.004 3.857 -2.129", "Mo -3.640 -1.284 -2.131", "Mo 3.637 -2.571 0.076", "Mo 3.180 2.566 2.508", "Mo -3.181 -2.569 2.509", "Mo 4.094 0.009 2.513", "Mo 0.449 -1.279 4.713", "Mo -0.453 1.279 4.713"], "at_the_reference": ["Cr 0.000 0.000 0.000", "Mo -0.902 -1.275 2.203", "Mo 0.901 1.275 2.203", "Mo 0.901 1.275 -2.207", "Mo -0.902 -1.275 -2.206", "Mo -0.903 2.551 -0.001", "Mo 0.902 -2.551 -0.001", "Mo 2.707 0.000 -0.001", "Mo -2.708 0.001 -0.001", "Mo -1.807 1.278 2.207", "Mo 1.807 -1.278 2.207", "Mo -1.807 1.278 -2.210", "Mo 1.807 -1.278 -2.210", "Mo 1.807 2.556 -0.001", "Mo -1.808 -2.556 -0.001", "Mo 0.000 0.000 4.446", "Mo 0.000 0.000 -4.446", "Mo 3.635 1.285 2.220", "Mo 0.000 3.856 2.220", "Mo 0.000 -3.855 2.220", "Mo -3.636 -1.285 2.220", "Mo -0.001 3.856 -2.224", "Mo 3.635 1.285 -2.224", "Mo -3.635 -1.285 -2.223", "Mo 0.000 -3.855 -2.223", "Mo 3.638 -2.572 -0.001"]}, "notes_on_the_results": {"doubts": ["The guest's moment differs by over 1 μB between sites, so their energies are of unlike magnetic states.", "In PBEsol the largest moments at the main sites are 0, 0 and 0 μB, unlike r²SCAN's, so its energies are of another magnetic state.", "In RPBE the largest moments at the main sites are 0, 1.19 and 0 μB, unlike r²SCAN's, so its energies are of another magnetic state."]}, "run_times": ["r²SCAN relaxation of the perfect crystal, in the DFT code (1 atoms): 13 s on 8 vCPUs (AMD EPYC).", "r²SCAN single points of the perfect crystal, in the DFT code (10 atoms): 82 s on 8 vCPUs (AMD EPYC).", "r²SCAN relaxations and single points along a slip, in the DFT code (10 atoms): 1,217 s on 16 vCPUs (AMD EPYC).", "a search of a guest's sites and forms on the learned potential PET-MAD (120 atoms): 38 s on 16 vCPUs (AMD EPYC).", "r²SCAN runs of the wide cell without a guest, in the DFT code, 2 runs (120 atoms): 381 to 1,211 s each on 16 vCPUs (AMD EPYC).", "r²SCAN relaxation and single point of a guest at one site, in the DFT code, 4 runs (120 atoms): 2,313 to 4,068 s each on 32 vCPUs (AMD EPYC).", "r²SCAN relaxation and single point of a guest at one site, in the DFT code (120 atoms): 195 s on one H200.", "PBEsol search for the perfect crystal's volume, in the DFT code (1 atoms): 5 s on 8 vCPUs (AMD EPYC).", "PBEsol single points on r²SCAN's structures, in the DFT code (120 atoms): 37 s on one H200.", "PBEsol single points on r²SCAN's structures, in the DFT code, 2 runs (120 atoms): 763 to 2,128 s each on 32 vCPUs (AMD EPYC, Intel Xeon).", "RPBE search for the perfect crystal's volume, in the DFT code (1 atoms): 6 s on 8 vCPUs (AMD EPYC).", "RPBE single points on r²SCAN's structures, in the DFT code, 3 runs (120 atoms): 789 to 1,038 s each on 32 vCPUs (AMD EPYC)."]}